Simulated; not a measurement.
{"property": "local vibrational modes of a defect", "host": "zinc-blende GaAs", "formula": "GaAs", "defect": "Si on a site of Ga paired with a vacancy of Ga", "symbol": "Si_Ga–v_Ga", "charge": "-1", "method": "Plane-wave PAW DFT in VASP 6.6.1, in the meta-GGA r²SCAN, was to relax the defect in a supercell, of 64 sites with a 2×2×2 k-mesh, and find its modes by finite displacements. The form and spin that it starts from were the lowest at this charge in HSE06, in a search of many sites, shapes and spins in our DFT code, on an earlier build, in which this charge is stable for some Fermi levels. That leaves out states whose carrier spreads into the host's bands. Such a search misses a lower form in about 4% of cases.", "no_result_in_r²SCAN_in_that_cell": "Its highest filled level and its lowest empty one nearly coincide. So it has no wavenumbers here, which doesn't show that the real defect lacks local modes.", "run_times": ["r²SCAN relaxation, force constants and local modes, in VASP, with no result: 1,577 s on 32 vCPUs (AMD EPYC)."]}